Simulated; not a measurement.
{"formula": "Y12Ni6Ge", "space_group": "Im-3", "property": "a calculation that gave no result", "of": {"calculation": "magnetocrystalline anisotropy", "settings": {"functional": "r2SCAN", "self-consistent": false}}, "method": {"name": "magnetocrystalline anisotropy, for the crystal as relaxed in r²SCAN", "program": "dft"}, "caution": "The crystal's structure or ground state is in some doubt; see the notes after the results.", "structure": {"cell": {"a": 9.668}, "sites": [["Y", "24g", 0, 0.1882, 0.3023], ["Ni", "12e", 0.1217, 0, 0.5], ["Ge", "2a", 0, 0, 0]], "relaxed_in": "r²SCAN", "starting_structure": "a guess, made by putting other elements into another crystal's structure, and relaxing or resizing it with learned potentials"}, "ground_state": {"method": "r²SCAN", "program": "dft", "energy_above_hull_meV_per_atom": 25, "magnetic_order": "ferromagnetic", "kind_of_order_is_decided_in_this_method": false}, "notes_on_the_results": {"notes": ["No orbital moments are given, since the spins' response to spin–orbit coupling could not be solved. By its cubic symmetry the crystal has no anisotropy of second order.", "The remaining notes are on the crystal's structure and ground state.", "The magnetic order is undecided, since the lowest states are too close to rank with confidence. DFT often gives a metal weak moments that the real one lacks, so this one's may not be real."]}, "run_times": {"this_calculation": ["r²SCAN single point with force-theorem magnetic anisotropy, stopped by an error (19 atoms, 5×5×5 k-mesh, spin-polarised): 61 s on 16 vCPUs (Intel Xeon)."]}}